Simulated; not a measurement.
{"formula": "CmIO5", "space_group": "C2/c", "property": "magnetic ground state among collinear orders", "method": {"name": "r²SCAN", "program": "dft", "known_error": "On compounds of Ce, Yb and the actinides in our tests, it told rightly whether a magnet has a net moment or is an antiferromagnet in 29 of 41, and gave moments to 30 of 43 that have no magnetic order."}, "notes": ["The moments are spins alone, and a site's is that within a sphere whose radius is about 0.4 of its atom's shortest bond.", "The values with spin–orbit coupling rest on a further run, with no atom moved and the spins started along c. All the others leave it out.", "Rough estimates, from structures that learned potentials relaxed, put some other structures of this formula higher, and DFT didn't calculate them.", "Nearly all the compounds of Cm from which the hull is built are copies of like elements' compounds, so a missing competing phase is likelier than usual.", "The gap in r²SCAN is typically 20 to 30% too narrow, by our tests.", "With spin–orbit coupling a gap in r²SCAN is usually too narrow, so it needn't be nearer the real one than the gap without."], "caution": "Some of these results are doubtful; see the notes after them.", "values": {"magnetic_order": "antiferromagnetic", "kind_of_order_is_decided_in_this_method": true, "net_moment_μB_per_formula_unit": 0.0, "site_moments_μB": {"Cm": [6.31, -6.31]}, "with_spin_orbit": {"sizes_of_spin_moments_μB": {"Cm": 6.12}}, "without_it_on_the_same_k_points": {"sizes_of_spin_moments_μB": {"Cm": 6.31}}, "list_of_orders": [{"order": "the ground state's order (spins opposed in all of the Cm–Cm pairs at 3.87 Å and all at 5.27 Å)", "energy_meV_per_magnetic_atom": -9.9}, {"order": "spins opposed in all of the Cm–Cm pairs at 3.87 Å and half at 5.27 Å", "energy_meV_per_magnetic_atom": -9.7}, {"order": "spins opposed in all of the Cm–Cm pairs at 3.87 Å and none at 5.27 Å", "energy_meV_per_magnetic_atom": -9.6}, {"order": "spins opposed in half of the Cm–Cm pairs at 3.87 Å and half at 5.27 Å", "energy_meV_per_magnetic_atom": -7.9}, {"order": "parallel spins", "energy_meV_per_magnetic_atom": 0}]}, "structure": {"cell": {"a": 9.01, "b": 6.524, "c": 7.677, "beta": 115.3}, "sites": [["Cm", "4e", 0, 0.4602, 0.25], ["I", "4a", 0, 0, 0], ["O", "4e", 0, 0.0787, 0.25], ["O", "8f", 0.0088, 0.2839, 0.9711], ["O", "8f", 0.2225, 0.0126, 0.6138]], "relaxed_in": "r²SCAN", "starting_structure": "a guess, made by putting other elements into another crystal's structure, with its cell estimated from like compounds, by learned potentials and a fit to DFT's volumes"}, "ground_state": {"method": "r²SCAN", "program": "dft", "energy_above_hull_meV_per_atom": 24}, "notes_on_the_results": {"notes": ["By their coarse meshes of k-points, the list's energies can be several meV off.", "Spins are opposed in all of the Cm–Cm pairs at 3.87 Å and in all at 5.27 Å. The spins form alternating (001) layers, 3.5 Å apart.", "This is the lowest state found from ten collinear starts. The list's distances and energies, per Cm, are from rougher runs with fewer k-points, on the structure relaxed from parallel spins. With the full k-points, and relaxed only where that promised a gain, this state lies 9.8 meV per Cm below parallel spins. Relaxing this order promised next to no gain, so its structure is the one to which the parallel start relaxed. The list leaves out further states, from −7.3 up."]}}